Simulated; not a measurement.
{"material": "perovskite BaTiO₃ with 1 Na for Ba and 1 Ta for Ti in 8 formula units, with its cations in a quasi-random order, stress-free", "wanted": "its energy against competing phases", "series": ["perovskite ATiO₃ with 1 Na for A and 1 Ta for Ti in 8 formula units, with its cations in a quasi-random order, stress-free: A changes", "perovskite BaTiO₃ with 1 M for Ba and 1 Ta for Ti in 8 formula units, with its cations in a quasi-random order, stress-free: M changes", "perovskite BaTiO₃ with n times 1 Na for Ba and 1 Ta for Ti, with its cations in a quasi-random order, stress-free: the share changes", "perovskite BaTiO₃ with 1 Na for Ba and 1 M for Ti in 8 formula units, with its cations in a quasi-random order, stress-free: M changes", "perovskite BaTiO₃ with 1 Na for Ba in 8 formula units, made neutral, with its cations in a quasi-random order, stress-free: what makes it neutral changes"], "method": "Plane-wave PAW DFT in VASP 6.6.1 (a patched build, r10 and r13), at 0 K and without spin, in a neutral periodic cell, Ba₇NaTi₇TaO₂₄. It has a cutoff of 600 eV, mostly the GW potentials, a correction for Pulay stress, and 8 k-points, moved a quarter of a step off Γ. Its cations' order is the one in that cell whose pair correlations are nearest to a random alloy's. The learned potential PET-MAD searched for distortions from 34 shaken starts, and PBEsol relaxed its lowest 3 minima and went on from the lowest. Each functional relaxed the atoms and the lattice itself, and went on downhill wherever a vibration at Γ was unstable, alone or with a strain, whose stiffness was taken from the learned potential. So only distortions with this cell's period were tried. Each other phase has its own search and relaxations, in a cell and on a k-mesh of its own. HSE06's energies are for the r²SCAN+rVV10 structures, as PBEsol's on a fine k-mesh plus the hybrid's change from it on a coarse one.", "definitions": "A formula unit is that of the undoped host, BaTiO₃, with its share of any added or missing atoms. Energies have no zero-point or thermal part, and no surfaces. A cell's framework is the bonds of the cations on Ti's sites, up to 1.3 times each one's mean length. The cell counts as its phase while it keeps most of the ideal framework's bonds, gains few others, and keeps roughly its shape, so it may be tilted, distorted, or rebuilt around a dopant. Coordinations are Hoppe's effective ones. Other compounds of these elements, which weren't tried, may lie lower.", "known_errors": ["These energies have no check against measurements for such oxides.", "In four cases, finer k-meshes moved these energies by up to 1.5 meV per formula unit (6% of that difference), and HSE06's by up to 4 meV (1% of that one).", "A doped cell is one arrangement, and not an average over them. So the arrangement, and the cell's shape, can decide the sign of a change, and of a trend with the share.", "The learned potential slightly favours polar forms. Of the first 135 cells that were searched again from another seed, two ended lower, by 1 and 4 meV per formula unit. "], "a_formula_unit_could_split_into": {"perovskite BaTiO₃": 0.875, "perovskite NaTaO₃": 0.125}, "its energy over the compounds into which it could split, in meV per formula unit": {"r²SCAN+rVV10": 56.0, "PBEsol": 37.6, "LDA": 48.3, "HSE06": 39.7, "methods_agree_on_the_sign": "yes"}, "each_phase_in_r²SCAN+rVV10": {"perovskite": {"space_group": "Cm", "a_b_c_A": [4.0, 3.998, 3.998], "volume_per_formula_unit_A3": 63.95, "mean_bond_A_and_coordination": {"Ba": [2.825, 11.9], "Na": [2.777, 10.7], "Ti": [1.948, 5.1], "Ta": [1.991, 6.0]}, "framework's_bonds": {"ideal": 48, "lost": 0, "new": 0}, "largest_shift_from_an_ideal_site_A": 0.27, "HSE06_gap_eV": 3.74}, "perovskite BaTiO₃": {"space_group": "R3m", "a_b_c_A": [4.005, 4.005, 4.007], "volume_per_formula_unit_A3": 64.27, "mean_bond_A_and_coordination": {"Ba": [2.829, 11.9], "Ti": [1.952, 5.1]}, "framework's_bonds": {"ideal": 24, "lost": 0, "new": 0}, "largest_shift_from_an_ideal_site_A": 0.19, "HSE06_gap_eV": 3.87}, "perovskite NaTaO₃": {"space_group": "Pnma", "a_b_c_A": [3.866, 3.866, 3.871], "volume_per_formula_unit_A3": 57.84, "mean_bond_A_and_coordination": {"Na": [2.517, 7.7], "Ta": [1.979, 6.0]}, "framework's_bonds": {"ideal": 24, "lost": 0, "new": 0}, "largest_shift_from_an_ideal_site_A": 0.43, "HSE06_gap_eV": 4.28}}, "run_times": ["a search with the learned potential PET-MAD, 3 runs (20 to 40 atoms): 81 to 156 s each on 16 vCPUs (AMD EPYC, Intel Xeon).", "PBEsol relaxation in VASP, 4 runs (40 atoms): 388 to 582 s each on 32 vCPUs (AMD EPYC).", "PBEsol forces on displaced atoms in VASP, 8 runs (40 atoms): 1,037 to 2,554 s each on 32 vCPUs (AMD EPYC, Intel Xeon).", "r²SCAN+rVV10 relaxation in VASP, 2 runs (40 atoms): 1,038 to 1,614 s each on 32 vCPUs (AMD EPYC).", "PBEsol permittivity and Born charges by perturbation theory in VASP, 2 runs (40 atoms): 1,326 to 1,572 s each on 32 vCPUs (AMD EPYC).", "r²SCAN+rVV10 forces on displaced atoms in VASP, 8 runs (40 atoms): 800 to 1,493 s each on 32 vCPUs (AMD EPYC, Intel Xeon).", "r²SCAN+rVV10 forces on a crystal that slides across the grid in VASP, 5 runs (20 to 40 atoms): 260 to 2,556 s each on 16 vCPUs (AMD EPYC).", "r²SCAN+rVV10 relaxation under constant forces in VASP, 5 runs (40 atoms): 713 to 2,021 s each on 32 vCPUs (AMD EPYC).", "r²SCAN+rVV10 levels on a fine mesh in VASP (40 atoms): 1,408 s on 32 vCPUs (AMD EPYC).", "PBEsol relaxation under constant forces in VASP, 2 runs (40 atoms): 389 to 876 s each on 32 vCPUs (AMD EPYC).", "PBEsol levels on a fine mesh in VASP, 2 runs (40 atoms): 570 to 596 s each on 32 vCPUs (AMD EPYC, Intel Xeon).", "LDA relaxation in VASP (40 atoms): 603 s on 32 vCPUs (AMD EPYC).", "LDA forces on displaced atoms in VASP, 4 runs (40 atoms): 280 to 1,295 s each on 32 vCPUs (AMD EPYC, Intel Xeon).", "LDA permittivity and Born charges by perturbation theory in VASP (40 atoms): 1,252 s on 32 vCPUs (AMD EPYC).", "LDA relaxation under constant forces in VASP, 3 runs (40 atoms): 267 to 1,246 s each on 32 vCPUs (AMD EPYC, Intel Xeon).", "LDA levels on a fine mesh in VASP (40 atoms): 506 s on 32 vCPUs (Intel Xeon).", "HSE06 single point in VASP, 3 runs (20 to 40 atoms): 410 to 2,426 s each on 32 vCPUs (AMD EPYC).", "dielectric-dependent hybrid single point in VASP (40 atoms): 1,336 s on 32 vCPUs (AMD EPYC).", "PBEsol relaxation in VASP, 7 runs (20 atoms): 74 to 265 s each on 16 vCPUs (AMD EPYC, Intel Xeon).", "PBEsol forces on displaced atoms in VASP, 4 runs (20 atoms): 404 to 845 s each on 16 vCPUs (AMD EPYC, Intel Xeon).", "r²SCAN+rVV10 relaxation in VASP, 2 runs (20 atoms): 628 to 1,005 s each on 16 vCPUs (AMD EPYC).", "PBEsol permittivity and Born charges by perturbation theory in VASP, 2 runs (20 atoms): 524 to 1,120 s each on 16 vCPUs (AMD EPYC, Intel Xeon).", "r²SCAN+rVV10 forces on displaced atoms in VASP, 5 runs (20 atoms): 590 to 859 s each on 16 vCPUs (AMD EPYC).", "LDA relaxation in VASP, 2 runs (20 atoms): 160 to 174 s each on 16 vCPUs (AMD EPYC, Intel Xeon).", "LDA forces on displaced atoms in VASP, 2 runs (20 atoms): 421 to 547 s each on 16 vCPUs (AMD EPYC).", "PBEsol levels on a fine mesh in VASP, 2 runs (20 atoms): 158 to 291 s each on 16 vCPUs (AMD EPYC)."]}